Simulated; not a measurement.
{"series": "Diffusion of Ge in place of Al, with one Al vacancy, along grain boundaries of Al3Sc (L12)", "what_changes": "the boundary", "about": "These values are gathered from the members' own records, and the series may have further members that aren't given here. A pair of members is compared in the methods that have both. The methods disagree on it if two put it in opposite orders, each by more than any stated margin, and it's otherwise too close to tell if one is within that margin. Signs are counted likewise. A percentage is null where the mean size is within the margin. Agreement between methods doesn't show that they're right.", "quantities": [{"quantity": "migration barrier in the easiest direction, in eV", "methods_and_checks": ["r²SCAN forms and saddles in the DFT code, from a learned potential's search, with the other methods as single points on those structures, scaled to their own lattices. They're at 0 K, with one defect in a small periodic cell. Each migration barrier counts from the lowest state in its own cell, so a boundary that binds the mover can have a higher one than the crystal and still carry more. A migration barrier leaves out the cost of forming the defect. Antisites weren't sought beside a guest, while one of the host's own defects stands for any small group that was found with that atom less or more. Too few measurements could be compared to pass or fail our migration barriers in conducting compounds. The mean error of r²SCAN was 1.56 eV for 3 loosely measured activation energies of guests in films of TiN (205% of their size, with all of ours too high). Such measurements disagree widely, and a film may have open gaps between its grains."], "members": [{"member": "Σ5 (210)[001] symmetric tilt boundary", "r²SCAN": 1.26, "PBEsol": 1.01, "RPBE": 1.01}, {"member": "Σ3 (112)[1-10] symmetric tilt boundary", "r²SCAN": 1.35, "PBEsol": 1.31, "RPBE": 1.16}, {"member": "Σ5 (310)[001] symmetric tilt boundary", "r²SCAN": 1.65, "PBEsol": 1.43, "RPBE": 1.37}], "agreement": {"margin": 0.05, "all methods": {"on_each_member's_sign": {"agree": 3, "disagree": 0}, "on_each_pair's_order": {"agree": 3, "disagree": 0}}, "PBEsol against r²SCAN": {"on_each_member's_sign": {"agree": 3, "disagree": 0}, "on_each_pair's_order": {"agree": 3, "disagree": 0}, "mean_difference": -0.17, "mean_absolute_difference_as_percent_of_the_mean_size": 12.0, "mean_absolute_difference_in_changes_between_members_as_percent_of_their_mean_size": 53.8}, "RPBE against r²SCAN": {"on_each_member's_sign": {"agree": 3, "disagree": 0}, "on_each_pair's_order": {"agree": 3, "disagree": 0}, "mean_difference": -0.24, "mean_absolute_difference_as_percent_of_the_mean_size": 16.9, "mean_absolute_difference_in_changes_between_members_as_percent_of_their_mean_size": 23.1}}}, {"quantity": "segregation energy of the lowest state, in eV (negative where it's bound)", "methods_and_checks": ["r²SCAN forms and saddles in the DFT code, from a learned potential's search, with the other methods as single points on those structures, scaled to their own lattices. They're at 0 K, with one defect in a small periodic cell. Each migration barrier counts from the lowest state in its own cell, so a boundary that binds the mover can have a higher one than the crystal and still carry more. A migration barrier leaves out the cost of forming the defect. Antisites weren't sought beside a guest, while one of the host's own defects stands for any small group that was found with that atom less or more. Too few measurements could be compared to pass or fail our migration barriers in conducting compounds. The mean error of r²SCAN was 1.56 eV for 3 loosely measured activation energies of guests in films of TiN (205% of their size, with all of ours too high). Such measurements disagree widely, and a film may have open gaps between its grains. "], "members": [{"member": "Σ5 (210)[001] symmetric tilt boundary", "r²SCAN": -1.26, "PBEsol": -1.27, "RPBE": -1.13}, {"member": "Σ3 (112)[1-10] symmetric tilt boundary", "r²SCAN": -0.9, "PBEsol": -0.81, "RPBE": -0.69}, {"member": "Σ5 (310)[001] symmetric tilt boundary", "r²SCAN": -1.65, "PBEsol": -1.55, "RPBE": -1.4}], "agreement": {"margin": 0.05, "all methods": {"on_each_member's_sign": {"agree": 3, "disagree": 0}, "on_each_pair's_order": {"agree": 3, "disagree": 0}}, "PBEsol against r²SCAN": {"on_each_member's_sign": {"agree": 3, "disagree": 0}, "on_each_pair's_order": {"agree": 3, "disagree": 0}, "mean_difference": 0.06, "mean_absolute_difference_as_percent_of_the_mean_size": 5.2, "mean_absolute_difference_in_changes_between_members_as_percent_of_their_mean_size": 14.7}, "RPBE against r²SCAN": {"on_each_member's_sign": {"agree": 3, "disagree": 0}, "on_each_pair's_order": {"agree": 3, "disagree": 0}, "mean_difference": 0.197, "mean_absolute_difference_as_percent_of_the_mean_size": 15.5, "mean_absolute_difference_in_changes_between_members_as_percent_of_their_mean_size": 16.0}}}, {"quantity": "migration barrier in the easiest direction less the perfect crystal's, in eV", "methods_and_checks": ["r²SCAN forms and saddles in the DFT code, from a learned potential's search, with the other methods as single points on those structures, scaled to their own lattices. They're at 0 K, with one defect in a small periodic cell. Each migration barrier counts from the lowest state in its own cell, so a boundary that binds the mover can have a higher one than the crystal and still carry more. A migration barrier leaves out the cost of forming the defect. Antisites weren't sought beside a guest, while one of the host's own defects stands for any small group that was found with that atom less or more. Too few measurements could be compared to pass or fail our migration barriers in conducting compounds. The mean error of r²SCAN was 1.56 eV for 3 loosely measured activation energies of guests in films of TiN (205% of their size, with all of ours too high). Such measurements disagree widely, and a film may have open gaps between its grains."], "members": [{"member": "Σ5 (210)[001] symmetric tilt boundary", "r²SCAN": 0.04, "PBEsol": -0.14, "RPBE": -0.04}, {"member": "Σ3 (112)[1-10] symmetric tilt boundary", "r²SCAN": 0.13, "PBEsol": 0.15, "RPBE": 0.11}, {"member": "Σ5 (310)[001] symmetric tilt boundary", "r²SCAN": 0.43, "PBEsol": 0.28, "RPBE": 0.31}], "agreement": {"margin": 0.05, "all methods": {"on_each_member's_sign": {"agree": 2, "disagree": 0, "too_close_to_tell": 1}, "on_each_pair's_order": {"agree": 3, "disagree": 0}}, "PBEsol against r²SCAN": {"on_each_member's_sign": {"agree": 2, "disagree": 0, "too_close_to_tell": 1}, "on_each_pair's_order": {"agree": 3, "disagree": 0}, "mean_difference": -0.103, "mean_absolute_difference_as_percent_of_the_mean_size": 58.3, "mean_absolute_difference_in_changes_between_members_as_percent_of_their_mean_size": 51.3}, "RPBE against r²SCAN": {"on_each_member's_sign": {"agree": 2, "disagree": 0, "too_close_to_tell": 1}, "on_each_pair's_order": {"agree": 3, "disagree": 0}, "mean_difference": -0.0733, "mean_absolute_difference_as_percent_of_the_mean_size": 36.7, "mean_absolute_difference_in_changes_between_members_as_percent_of_their_mean_size": 25.6}}}, {"quantity": "activation energy of that mover's dilute flux in the easiest direction less the perfect crystal's, in eV (with the segregation energy counted)", "methods_and_checks": ["r²SCAN forms and saddles in the DFT code, from a learned potential's search, with the other methods as single points on those structures, scaled to their own lattices. They're at 0 K, with one defect in a small periodic cell. Each migration barrier counts from the lowest state in its own cell, so a boundary that binds the mover can have a higher one than the crystal and still carry more. A migration barrier leaves out the cost of forming the defect. Antisites weren't sought beside a guest, while one of the host's own defects stands for any small group that was found with that atom less or more. Too few measurements could be compared to pass or fail our migration barriers in conducting compounds. The mean error of r²SCAN was 1.56 eV for 3 loosely measured activation energies of guests in films of TiN (205% of their size, with all of ours too high). Such measurements disagree widely, and a film may have open gaps between its grains. "], "members": [{"member": "Σ5 (210)[001] symmetric tilt boundary", "r²SCAN": -1.22, "PBEsol": -1.42, "RPBE": -1.17}, {"member": "Σ3 (112)[1-10] symmetric tilt boundary", "r²SCAN": -0.77, "PBEsol": -0.65, "RPBE": -0.58}, {"member": "Σ5 (310)[001] symmetric tilt boundary", "r²SCAN": -1.22, "PBEsol": -1.27, "RPBE": -1.08}], "agreement": {"margin": 0.05, "all methods": {"on_each_member's_sign": {"agree": 3, "disagree": 0}, "on_each_pair's_order": {"agree": 2, "disagree": 0, "too_close_to_tell": 1}}, "PBEsol against r²SCAN": {"on_each_member's_sign": {"agree": 3, "disagree": 0}, "on_each_pair's_order": {"agree": 2, "disagree": 0, "too_close_to_tell": 1}, "mean_difference": -0.0433, "mean_absolute_difference_as_percent_of_the_mean_size": 11.5, "mean_absolute_difference_in_changes_between_members_as_percent_of_their_mean_size": 71.1}, "RPBE against r²SCAN": {"on_each_member's_sign": {"agree": 3, "disagree": 0}, "on_each_pair's_order": {"agree": 2, "disagree": 0, "too_close_to_tell": 1}, "mean_difference": 0.127, "mean_absolute_difference_as_percent_of_the_mean_size": 11.8, "mean_absolute_difference_in_changes_between_members_as_percent_of_their_mean_size": 31.1}}}]}